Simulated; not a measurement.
{"material": "Pm-3m VIr₃(110) on I4₁/amd ScVO₄(101)", "family": "metals on semiconductors and insulators", "design": {"substrate": "ScVO4", "film": "VIr3", "fit": 1}, "method": "One abrupt interface between two stoichiometric slabs in vacuum, at 0 K, with the film strained to the substrate. Indices are on the axes of each space group's standard setting. Each crystal was relaxed beforehand in r²SCAN+rVV10 in VASP. The learned potential PET-MAD ranked its faces and endings, and with D3 chose the arrangement, and but for magnetic metals and some other magnets set the film's thinning and inner displacements and each slab's far face, which DFT holds as they are. r²SCAN+rVV10 in our DFT code (PAW, 480 eV, dipole correction) relaxed up to 6 Å on each side of the interface, and the same atoms of each slab alone, for up to three pairs of endings. The values are those of the pair with the highest work of separation less the cost of its two cuts, which is the potential's less what the bare slabs gain in DFT. Band edges are those of the unstrained bulk crystals in HSE06, plus any spin–orbit shift from r²SCAN in VASP, lined up by the atoms' potentials in each slab's middle, and followed to the interface along any field there.", "check_against_measurements": {"summary": "The barriers were compared with published measurements on 249 pairs, whatever face was measured and with a pair's two barriers related by its measured gap, and were 0.45 eV off for electrons and 0.53 for holes (root mean square), with the largest misses on wide gaps. Their differences between two substrates under one metal beat predicting none, though for electrons only narrowly without the gaps of over 5 eV, but those between two metals on one substrate didn't: they were 0.44 eV off against 0.38, though 70% of those measured at 0.2 eV or more had the right sign. The works were compared with those of 62 pairs, mostly from liquid drops on ceramics or glass and then raised by 28% (the median by which the solid metals' calculated surface energies exceed their liquids' measured surface tensions), and were 0.76 J/m² too high on average, most of all on nitrides, SiC and diamond, and their differences were worse than predicting none (1.04 against 0.54 J/m²). The dipole is unchecked. Where two metals' barriers were calculated to differ by 0.65 eV or more, the measured difference was typically a third of that, so a ranking of metals is the calculation's, and may not hold in real contacts. The 25 electron barriers that were calculated at 0.6 eV or less, with 1.5 eV or more for holes, were 0.5 eV too low on average. About a fifth of the library was added after this comparison: most of its magnets, ordered alloys and semimetals, every crystal of over 24 atoms, and those with Pr, Nd or a noble gas. Eleven electron barriers with those metals, seven of them Cr's, were then 0.77 eV off, or 0.43 without Cr on BN, which was 2.2 eV too low. Three more were stopped unfinished.", "properties": {"electron barrier": {"bar": "missed, with an error in a change of substrate of 0.63 eV, against a bar of 0.40 and 1.31 for predicting no change", "least_change_taken_as_resolved": "0.65 eV"}, "hole barrier": {"bar": "missed, with an error in a change of substrate of 0.80 eV, against a bar of 0.40 and 1.71 for predicting no change", "least_change_taken_as_resolved": "0.8 eV"}}, "failed": {"a barrier's change between two metals on one substrate": "an error of 0.44 eV, against a bar of 0.40 and 0.38 for predicting no change", "work of separation": "an error in a change of 1.04 J/m², against a bar of 0.45 and 0.54 for predicting no change"}}, "known_limit": "Against measurements of liquid metals on crystals with a gap, this method's works of separation did worse than predicting no change. They are those of ideal, clean faces, and can be many times the measured ones, above all on diamond, SiC and nitrides.", "warnings": ["Nothing tests how far the two crystals would react in time, or whether this interface could be grown. Other faces, endings or oxygen contents can give very different values."], "caution": "Some of these results are doubtful; see the notes after them.", "substrate": {"formula": "ScVO4", "space_group": "I4_1/amd", "lattice_lengths_A": [6.775, 6.775, 6.118], "face": "(101)", "cells_in_the_ending": 1, "outer_planes_before_relaxing": "Sc, O₃ at 0.4 Å, VO at 1.1 Å, VO at 2.3 Å", "on_the_relaxed_bare_face": "each element's outermost atom lies at a depth of 0.0 Å for O, 0.2 Å for Sc and 0.8 Å for V", "hse06_gap_eV": 4.14, "r2scan_rvv10_gap_without_spin_orbit_coupling_eV": 2.99, "spin_orbit_coupling_included": false, "bare_ionisation_energy_eV": 7.4, "bare_electron_affinity_eV": 3.26}, "film": {"formula": "VIr3", "space_group": "Pm-3m", "lattice_lengths_A": [3.8, 3.8, 3.8], "face": "(110)", "cells_in_the_ending": 1, "outer_planes_before_relaxing": "VIr, Ir₂ at 1.3 Å, VIr at 2.7 Å", "on_the_relaxed_bare_face": "each element's outermost atom lies at a depth of 0.0 Å for Ir and 0.1 Å for V", "note": "The lattice lengths are the unstrained crystal's, and the bare levels the strained film's.", "bare_work_function_eV": 4.32}, "fit": "3 cells of VIr₃(110) on 2 of ScVO₄(101), with [1-11] along [010], in 61.8 Å² and 156 atoms; the film is strained by +2.9% and −1.9% in the plane and +0.1% along its normal", "values": {"electron_barrier_eV": 0.39, "hole_barrier_eV": 3.75, "work_of_separation_J_per_m2": 1.74, "shortest_distance_across_A": 1.89, "interface_dipole_eV": 0.67}, "standard_errors": {"electron_barrier_eV": 0.2, "hole_barrier_eV": 0.2, "interface_dipole_eV": 0.2}, "definitions": {"electron_barrier_eV": "The substrate's conduction edge less the Fermi level.", "hole_barrier_eV": "The Fermi level less the substrate's valence edge.", "work_of_separation_J_per_m2": "The energy to part the interface into two relaxed slabs, with the film still strained.", "shortest_distance_across_A": "The shortest distance between an atom of the substrate and one of the film.", "interface_dipole_eV": "How far joining raises the film's levels against the substrate's, from where a common vacuum level puts them.", "standard_errors": "Rough allowances for tied endings, a field in a slab, charge in r²SCAN's bands or a semimetal's gap on the k-mesh. They aren't statistical, and leave out the method's own error."}, "search": ["the learned potential PET-MAD, with D3's dispersion, relaxed 32 placings of 2 pairs of endings, and has a work of separation of 2.07 J/m² for this one", "ScVO₄ ends, before relaxing and in one cell of its face, in Sc, O₃ at 0.4 Å, VO at 1.1 Å, VO at 2.3 Å", "VIr₃ ends, before relaxing and in one cell of its face, in VIr, Ir₂ at 1.3 Å, VIr at 2.7 Å"], "other_endings": ["in the same DFT with VIr₃ ending in Ir₂, VIr at 1.3 Å, Ir₂ at 2.7 Å, which ranks 0.06 J/m² behind: electron barrier 0.40 eV, hole barrier 3.74 eV, dipole +1.05 eV and work of separation 1.68 J/m², with a bare work function of 4.71 eV for VIr₃ and Ir–O nearest across (its joined cell's furthest atom, of O, moved 0.69 Å; less sure, for charge in r²SCAN's own bands)"], "bonding": "shortest distance across 1.89 Å (V–O, the film's atom first); contacts within 1.17 times their covalent radii and 0.7 Å of both atoms' shortest: V–O 6.5 per nm² at 1.89–2.15 Å, Ir–O 3.2 per nm² at 2.17–2.21 Å, Ir–Sc 6.5 per nm² at 2.56–3.09 Å, Ir–V 1.6 per nm² at 2.90 Å", "structure": {"cell_A": [[-4.038, 5.44, 0.0], [-7.33, -5.44, 0.0], [0.0, 0.0, 44.8]], "symbols": "Sc O O O O V V O O O O Sc Sc O O O O V V O O O O Sc Sc O O O O V V O O O O Sc Sc O O O O V V O O O O Sc Sc O O O O V V O O O O Sc Sc O O O O V V O O O O Sc Sc O O O O V V O O O O Sc Sc O O O O V V O O O O Sc Ir Ir V Ir Ir Ir V Ir Ir Ir V Ir Ir Ir V Ir Ir Ir V Ir Ir Ir V Ir Ir Ir V Ir Ir Ir V Ir Ir Ir V Ir Ir Ir V Ir Ir Ir V Ir Ir Ir V Ir Ir Ir V Ir Ir Ir V Ir Ir Ir V Ir", "substrate_atoms": 96, "positions_from_the_learned_potential_A": [[-4.38, 0.97, 7.54], [-7.45, -3.02, 7.29], [-9.1, -0.81, 7.3], [-6.09, -0.3, 7.81], [-2.81, 2.13, 7.99], [-8.76, -2.28, 8.06], [-5.99, -0.23, 9.45], [-4.59, 0.82, 9.54], [-8.62, -2.18, 9.79], [-1.7, 0.38, 10.21], [-4.17, 3.7, 10.2], [-3.08, 1.94, 10.52], [-7.65, -1.46, 11.62], [-3.41, 0.04, 11.99], [-4.98, 2.16, 11.99], [-2.13, 2.64, 12.22], [-6.15, -0.35, 12.71], [-4.78, 0.67, 12.77], [-9.27, -2.66, 13.91], [-7.9, -1.65, 13.97], [-4.59, 0.81, 14.46], [-3.31, 3.39, 14.72], [-1.75, 1.29, 14.72], [-6.43, -0.55, 15.04], [-3.59, 1.56, 16.18], [-6.71, -2.39, 16.5], [-8.27, -0.29, 16.5], [-5.43, 0.19, 16.76], [-2.11, 2.65, 17.25], [-8.08, -1.78, 17.31], [-5.23, 0.33, 18.45], [-3.87, 1.35, 18.51], [-7.91, -1.68, 19.04], [-0.95, 0.89, 19.24], [-3.37, 4.28, 19.25], [-2.32, 2.46, 19.54], [-6.87, -0.95, 20.65], [-2.57, 0.35, 21.21], [-3.99, 2.57, 20.93], [-8.55, -2.34, 21.43], [-5.32, 0.14, 21.72], [-3.89, 1.13, 21.84], [-8.59, -2.14, 23.13], [-7.1, -1.33, 23.5], [-3.86, 1.31, 23.58], [-9.96, -1.23, 23.58], [-1.43, 1.72, 23.95], [-5.38, -0.16, 23.82], [-6.03, -4.47, 7.54], [-5.8, 2.42, 7.29], [-3.41, -0.81, 7.3], [-0.41, -0.3, 7.81], [-8.5, 2.13, 7.99], [-3.08, -2.28, 8.06], [-0.31, -0.23, 9.45], [-6.23, -4.62, 9.54], [-2.94, -2.18, 9.79], [-7.39, 0.38, 10.21], [-5.81, -1.74, 10.2], [-4.72, -3.5, 10.52], [-1.97, -1.46, 11.62], [-9.1, 0.04, 11.99], [-6.63, -3.28, 11.99], [-3.78, -2.8, 12.22], [-0.47, -0.35, 12.71], [-6.43, -4.77, 12.77], [-3.59, -2.66, 13.91], [-2.22, -1.65, 13.97], [-6.24, -4.63, 14.46], [-4.96, -2.05, 14.72], [-7.43, 1.29, 14.72], [-0.75, -0.55, 15.04], [-5.23, -3.88, 16.18], [-5.06, 3.05, 16.5], [-2.58, -0.29, 16.5], [-7.07, -5.25, 16.76], [-3.76, -2.79, 17.25], [-2.39, -1.78, 17.31], [-6.88, -5.11, 18.45], [-5.51, -4.09, 18.51], [-6.27, 3.74, 19.03], [-6.65, 0.86, 19.29], [-5.05, -1.17, 19.24], [-4.03, -2.99, 19.49], [-5.09, 4.41, 20.61], [-8.39, 0.4, 21.42], [-5.77, -2.77, 21.11], [-7.11, 2.8, 21.33], [-7.12, -5.13, 21.66], [-5.7, -4.22, 22.01], [-6.74, 2.99, 22.94], [-5.3, 3.9, 22.73], [-6.01, -4.02, 23.77], [-3.91, -1.53, 23.71], [-6.7, 1.47, 23.88], [-0.4, -0.05, 23.7], [-4.76, 0.2, 37.51], [-4.68, -2.64, 37.51], [-6.74, 1.5, 36.38], [-2.82, -1.22, 36.25], [-4.65, -2.58, 34.91], [-4.79, 0.13, 34.91], [-2.82, -1.23, 33.62], [-6.74, 1.5, 33.57], [-4.78, 0.14, 32.24], [-4.66, -2.58, 32.24], [-6.74, 1.5, 30.9], [-2.83, -1.22, 30.9], [-4.65, -2.58, 29.56], [-4.78, 0.14, 29.53], [-2.8, -1.2, 28.2], [-6.73, 1.5, 28.26], [-4.81, 0.18, 26.77], [-4.66, -2.57, 26.85], [-6.8, 1.59, 25.74], [-2.81, -1.2, 25.6], [-8.54, 0.2, 37.51], [-8.47, -2.64, 37.51], [-6.49, -3.94, 36.38], [-6.61, -1.22, 36.25], [-8.44, -2.58, 34.91], [-8.58, 0.13, 34.91], [-6.61, -1.23, 33.62], [-6.49, -3.94, 33.57], [-8.57, 0.14, 32.24], [-8.45, -2.58, 32.24], [-6.49, -3.94, 30.9], [-6.62, -1.22, 30.9], [-8.46, -2.59, 29.56], [-8.58, 0.14, 29.56], [-6.62, -1.2, 28.26], [-6.5, -3.93, 28.24], [-8.59, 0.15, 26.86], [-8.48, -2.6, 26.9], [-6.36, -3.86, 25.64], [-6.66, -1.29, 25.71], [-0.97, 0.2, 37.51], [-4.93, 2.8, 37.51], [-2.95, 1.5, 36.38], [-10.4, -1.22, 36.25], [-4.9, 2.86, 34.91], [-1.0, 0.13, 34.91], [-10.4, -1.23, 33.62], [-2.95, 1.5, 33.57], [-0.99, 0.14, 32.24], [-4.91, 2.86, 32.24], [-2.95, 1.5, 30.9], [-10.41, -1.22, 30.9], [-4.9, 2.86, 29.53], [-1.0, 0.13, 29.52], [-10.4, -1.23, 28.27], [-2.96, 1.47, 28.16], [-0.98, 0.17, 26.75], [-4.91, 2.87, 26.8], [-2.86, 1.49, 25.42], [-10.38, -1.26, 25.65]], "relaxed_positions_A": [[-4.38, 0.97, 7.54], [-7.45, -3.02, 7.29], [-9.1, -0.81, 7.3], [-6.09, -0.3, 7.81], [-2.81, 2.13, 7.99], [-8.76, -2.28, 8.06], [-5.99, -0.23, 9.45], [-4.59, 0.82, 9.54], [-8.62, -2.18, 9.79], [-1.7, 0.38, 10.21], [-4.17, 3.7, 10.2], [-3.08, 1.94, 10.52], [-7.65, -1.46, 11.62], [-3.41, 0.04, 11.99], [-4.98, 2.16, 11.99], [-2.13, 2.64, 12.22], [-6.15, -0.35, 12.71], [-4.78, 0.67, 12.77], [-9.27, -2.66, 13.91], [-7.9, -1.65, 13.97], [-4.59, 0.81, 14.46], [-3.31, 3.39, 14.72], [-1.75, 1.29, 14.72], [-6.43, -0.55, 15.04], [-3.59, 1.56, 16.18], [-6.71, -2.39, 16.5], [-8.27, -0.29, 16.5], [-5.43, 0.19, 16.76], [-2.11, 2.65, 17.25], [-8.08, -1.78, 17.31], [-5.23, 0.33, 18.45], [-3.87, 1.35, 18.51], [-7.89, -1.66, 19.01], [-0.95, 0.91, 19.2], [-3.39, 4.27, 19.24], [-2.34, 2.45, 19.55], [-6.88, -0.94, 20.73], [-2.54, 0.41, 21.18], [-4.03, 2.57, 20.93], [-8.66, -2.32, 21.33], [-5.29, 0.16, 21.68], [-3.88, 1.14, 21.86], [-8.6, -2.1, 23.03], [-7.07, -1.28, 23.12], [-3.85, 1.33, 23.6], [-9.9, -1.13, 23.55], [-1.41, 1.79, 23.84], [-5.43, -0.18, 23.79], [-6.03, -4.47, 7.54], [-5.8, 2.42, 7.29], [-3.41, -0.81, 7.3], [-0.41, -0.3, 7.81], [-8.5, 2.13, 7.99], [-3.08, -2.28, 8.06], [-0.31, -0.23, 9.45], [-6.23, -4.62, 9.54], [-2.94, -2.18, 9.79], [-7.39, 0.38, 10.21], [-5.81, -1.74, 10.2], [-4.72, -3.5, 10.52], [-1.97, -1.46, 11.62], [-9.1, 0.04, 11.99], [-6.63, -3.28, 11.99], [-3.78, -2.8, 12.22], [-0.47, -0.35, 12.71], [-6.43, -4.77, 12.77], [-3.59, -2.66, 13.91], [-2.22, -1.65, 13.97], [-6.24, -4.63, 14.46], [-4.96, -2.05, 14.72], [-7.43, 1.29, 14.72], [-0.75, -0.55, 15.04], [-5.23, -3.88, 16.18], [-5.06, 3.05, 16.5], [-2.58, -0.29, 16.5], [-7.07, -5.25, 16.76], [-3.76, -2.79, 17.25], [-2.39, -1.78, 17.31], [-6.88, -5.11, 18.45], [-5.51, -4.09, 18.51], [-6.24, 3.76, 19.01], [-6.64, 0.88, 19.28], [-5.02, -1.17, 19.21], [-4.04, -3.01, 19.56], [-5.12, 4.39, 20.64], [-8.38, 0.5, 21.31], [-5.78, -2.75, 21.06], [-7.06, 2.93, 21.31], [-7.13, -5.09, 21.63], [-5.71, -4.2, 21.97], [-6.71, 3.03, 22.96], [-5.24, 3.92, 22.76], [-5.97, -3.95, 23.73], [-3.86, -1.44, 23.69], [-6.7, 1.49, 23.83], [-0.37, 0.02, 23.7], [-4.72, 0.23, 37.51], [-4.65, -2.61, 37.51], [-6.7, 1.52, 36.38], [-2.79, -1.19, 36.25], [-4.61, -2.55, 34.91], [-4.75, 0.16, 34.91], [-2.79, -1.2, 33.62], [-6.7, 1.53, 33.57], [-4.74, 0.17, 32.25], [-4.62, -2.56, 32.25], [-6.7, 1.53, 30.9], [-2.79, -1.2, 30.9], [-4.62, -2.55, 29.56], [-4.74, 0.17, 29.54], [-2.74, -1.17, 28.18], [-6.69, 1.51, 28.25], [-4.77, 0.26, 26.74], [-4.61, -2.52, 26.85], [-6.77, 1.6, 25.72], [-2.77, -1.17, 25.59], [-8.51, 0.23, 37.51], [-8.43, -2.61, 37.51], [-6.45, -3.92, 36.38], [-6.58, -1.19, 36.25], [-8.4, -2.55, 34.91], [-8.54, 0.16, 34.91], [-6.58, -1.2, 33.62], [-6.45, -3.91, 33.57], [-8.53, 0.17, 32.25], [-8.41, -2.56, 32.25], [-6.45, -3.92, 30.9], [-6.58, -1.2, 30.9], [-8.43, -2.55, 29.56], [-8.55, 0.18, 29.56], [-6.57, -1.18, 28.26], [-6.47, -3.89, 28.24], [-8.57, 0.22, 26.84], [-8.45, -2.56, 26.91], [-6.28, -3.81, 25.6], [-6.64, -1.25, 25.78], [-0.93, 0.23, 37.51], [-4.89, 2.83, 37.51], [-2.91, 1.52, 36.38], [-10.36, -1.19, 36.25], [-4.86, 2.89, 34.91], [-0.96, 0.16, 34.91], [-10.36, -1.2, 33.62], [-2.91, 1.53, 33.57], [-0.96, 0.17, 32.25], [-4.87, 2.89, 32.25], [-2.91, 1.53, 30.9], [-10.37, -1.2, 30.9], [-4.87, 2.9, 29.54], [-0.97, 0.17, 29.54], [-10.35, -1.2, 28.21], [-2.91, 1.49, 28.19], [-0.97, 0.23, 26.73], [-4.88, 2.93, 26.83], [-2.86, 1.52, 25.4], [-10.37, -1.23, 25.66]], "largest_force_eV_per_A": 0.05}, "notes_on_the_results": {"warnings": ["The Fermi level has reached r²SCAN's own conduction band, whose carriers hold it back, so the barriers are less sure. The edges are read just behind the relaxed atoms."]}, "run_times": ["structure search with the learned potential PET-MAD and D3 (156 atoms): 331 s on 16 vCPUs (AMD EPYC).", "r²SCAN+rVV10 potentials and edges of a bulk crystal in our DFT code (12 atoms): 7 s on 16 vCPUs (AMD EPYC).", "HSE06 band edges of a bulk crystal in our DFT code (12 atoms): 10 s on 16 vCPUs (AMD EPYC).", "r²SCAN+rVV10 relaxation of a slab in our DFT code, 5 runs (60 to 156 atoms): 83 to 1,838 s each on 16 vCPUs (AMD EPYC, Intel Xeon).", "r²SCAN+rVV10 single point of a slab in our DFT code, 2 runs (156 atoms): 254 to 381 s each on 60 vCPUs (AMD EPYC, Intel Xeon).", "r²SCAN+rVV10 single point of a slab in our DFT code, 3 runs (60 to 96 atoms): 72 to 118 s each on 16 vCPUs (AMD EPYC, Intel Xeon)."]}